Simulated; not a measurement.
{"material": "Ia-3 Y₂O₃(110) on P2₁/m ZrS₃(001)", "family": "junctions of semiconductors and insulators", "design": {"substrate": "ZrS3", "film": "Y2O3", "fit": 1}, "method": "One abrupt interface between two stoichiometric slabs in vacuum, at 0 K, with the film strained to the substrate. Indices are on the axes of each space group's standard setting. Each crystal was relaxed beforehand in r²SCAN+rVV10 in VASP. The learned potential PET-MAD ranked its faces and endings, and with D3 chose the arrangement, and but for magnetic metals and some other magnets set the film's thinning and inner displacements and each slab's far face, which DFT holds as they are. r²SCAN+rVV10 in our DFT code (PAW, 480 eV, dipole correction) relaxed up to 6 Å on each side of the interface, and the same atoms of each slab alone, for up to three pairs of endings. The values are those of the pair with the highest work of separation less the cost of its two cuts, which is the potential's less what the bare slabs gain in DFT. Band edges are those of the unstrained bulk crystals in HSE06, plus any spin–orbit shift from r²SCAN in VASP, lined up by the atoms' potentials in each slab's middle, and followed to the interface along any field there.", "check_against_measurements": {"summary": "The valence offsets were compared with published measurements on 103 pairs, whatever face was measured, and the conduction offsets on 40, many of them derived from measured gaps. They were 0.91 and 0.93 eV off (root mean square). Half of the valence offsets were within 0.38 eV, but 19 missed by over 1 eV, and the worst by 3.9 eV. Sorted afterwards, those with a face that is said to be made neutral by a partly filled plane, or with a warning of a field, did no better than predicting no change, and those with a gap of over 6 eV were about 1.2 eV off. The work and the dipole are unchecked. About a fifth of the library was added after this comparison: most of its magnets, ordered alloys and semimetals, every crystal of over 24 atoms, and those with Pr, Nd or a noble gas.", "properties": {"valence offset": {"bar": "missed, with a mean error in a change of 0.92 eV, against a bar of 0.35 and 1.76 for predicting no change", "least_change_taken_as_resolved": "0.95 eV"}, "conduction offset": {"bar": "missed, with a mean error in a change of 0.70 eV, against a bar of 0.35 and 1.42 for predicting no change", "least_change_taken_as_resolved": "0.95 eV"}}}, "warnings": ["Only those faces of Y₂O₃ that have small cells were tried, so it may have one of lower energy.", "Nothing tests how far the two crystals would react in time, or whether this interface could be grown. Other faces, endings or oxygen contents can give very different values."], "substrate": {"formula": "ZrS3", "space_group": "P2_1/m", "lattice_lengths_A": [5.143, 3.637, 9.022], "face": "(001)", "cells_in_the_ending": 1, "outer_planes_before_relaxing": "S₂, Zr at 1.6 Å, S at 2.5 Å", "on_the_relaxed_bare_face": "each element's outermost atom lies at a depth of 0.0 Å for S and 1.6 Å for Zr", "hse06_gap_eV": 1.97, "r2scan_rvv10_gap_without_spin_orbit_coupling_eV": 1.43, "spin_orbit_coupling_included": true, "bare_ionisation_energy_eV": 6.6, "bare_electron_affinity_eV": 4.64}, "film": {"formula": "Y2O3", "space_group": "Ia-3", "lattice_lengths_A": [10.585, 10.585, 10.585], "face": "(110)", "cells_in_the_ending": 1, "outer_planes_before_relaxing": "Y₃O₃, YO₃ at 0.4 Å, YO₃ at 1.9 Å, Y₃O₂ at 2.2 Å", "on_the_relaxed_bare_face": "each element's outermost atom lies at a depth of 0.0 Å for O and 0.0 Å for Y", "note": "The lattice lengths are the unstrained crystal's, and the bare levels the strained film's.", "hse06_gap_eV": 5.68, "r2scan_rvv10_gap_without_spin_orbit_coupling_eV": 4.61, "spin_orbit_coupling_included": true, "bare_ionisation_energy_eV": 5.88, "bare_electron_affinity_eV": 0.2}, "fit": "1 cell of Y₂O₃(110) on 4 of ZrS₃(001), with [1-11] along [1-20], in 74.8 Å² and 196 atoms; the film is strained by −2.8% and −2.8% in the plane and +2.7% along its normal", "values": {"valence_offset_eV": 0.58, "conduction_offset_eV": 4.29, "work_of_separation_J_per_m2": 0.49, "shortest_distance_across_A": 3.0, "interface_dipole_eV": -0.15, "alignment": "staggered (type II), with the lower conduction edge in ZrS₃ and the higher valence edge in Y₂O₃"}, "standard_errors": {"valence_offset_eV": 0.02, "conduction_offset_eV": 0.02, "interface_dipole_eV": 0.08, "shortest_distance_across_A": 0.05}, "definitions": {"valence_offset_eV": "The film's valence edge less the substrate's.", "conduction_offset_eV": "The film's conduction edge less the substrate's.", "work_of_separation_J_per_m2": "The energy to part the interface into two relaxed slabs, with the film still strained.", "shortest_distance_across_A": "The shortest distance between an atom of the substrate and one of the film.", "interface_dipole_eV": "How far joining raises the film's levels against the substrate's, from where a common vacuum level puts them.", "standard_errors": "Rough allowances for tied endings, a field in a slab, charge in r²SCAN's bands or a semimetal's gap on the k-mesh. They aren't statistical, and leave out the method's own error."}, "search": ["the learned potential PET-MAD, with D3's dispersion, relaxed 32 placings of 2 pairs of endings, and has a work of separation of 0.72 J/m² for this one", "ZrS₃ ends, before relaxing and in one cell of its face, in S₂, Zr at 1.6 Å, S at 2.5 Å", "Y₂O₃ ends, before relaxing and in one cell of its face, in Y₃O₃, YO₃ at 0.4 Å, YO₃ at 1.9 Å, Y₃O₂ at 2.2 Å"], "other_endings": ["in the same DFT with Y₂O₃ ending in YO₃, Y₃O₂ at 0.4 Å, O at 0.6 Å, Y₃O₃ at 2.1 Å, which ranks 0.01 J/m² behind: valence offset +0.55 eV, conduction offset +4.26 eV, dipole +0.00 eV and work of separation 0.48 J/m², with a bare ionisation energy of 6.06 eV for Y₂O₃ and Y–S nearest across (its joined cell's furthest atom, of O, moved 0.24 Å)", "another pair of endings ties with the first, in this ranking or in the potential's alone, so its values could have come first"], "bonding": "shortest distance across 3.00 Å (Y–S, the film's atom first); contacts within 1.17 times their covalent radii and 0.7 Å of both atoms' shortest: Y–S 9.4 per nm² at 3.00–3.29 Å", "structure": {"cell_A": [[7.273, 5.143, 0.0], [-7.273, 5.143, 0.0], [0.0, 0.0, 57.6]], "symbols": "S S Zr S S Zr S S S S Zr S S Zr S S S S Zr S S Zr S S S S Zr S S Zr S S S S Zr S S Zr S S S S Zr S S Zr S S S S Zr S S Zr S S S S Zr S S Zr S S S S Zr S S Zr S S S S Zr S S Zr S S S S Zr S S Zr S S S S Zr S S Zr S S O Y O O Y Y O O Y O Y O O O Y Y O O O Y O Y O O Y Y O O Y O Y O O O Y Y O O O Y O Y O O Y Y O O Y O Y O O O Y Y O O O Y O Y O O Y Y O O Y O Y O O O Y Y O O O Y O Y O O Y Y O O Y O Y O O O Y Y O O O Y", "substrate_atoms": 96, "positions_from_the_learned_potential_A": [[4.55, 5.06, 6.76], [-2.73, 7.12, 6.76], [-0.91, 6.09, 8.33], [-0.91, 8.66, 9.24], [-2.73, 6.08, 10.2], [4.55, 3.52, 11.11], [-0.91, 7.62, 12.67], [6.36, 4.54, 12.69], [-2.73, 6.23, 15.71], [-2.73, 8.29, 15.73], [-0.91, 7.25, 17.29], [6.36, 4.68, 18.18], [-2.73, 7.25, 19.16], [4.55, 4.68, 20.05], [-0.91, 8.78, 21.61], [-0.91, 5.7, 21.63], [-2.73, 7.39, 24.65], [4.55, 4.31, 24.67], [-0.91, 8.42, 26.23], [-0.91, 5.84, 27.15], [4.55, 3.27, 28.1], [-2.74, 5.84, 29.0], [6.38, 4.8, 30.53], [-0.92, 6.88, 30.55], [0.91, 5.06, 6.76], [0.9, 1.98, 6.76], [-4.55, 6.09, 8.33], [2.73, 3.52, 9.24], [0.91, 0.94, 10.2], [0.91, 3.52, 11.11], [2.73, 2.47, 12.67], [2.73, 4.54, 12.69], [0.91, 1.09, 15.71], [0.91, 3.15, 15.73], [2.73, 2.11, 17.29], [2.73, 4.68, 18.18], [0.91, 2.11, 19.16], [0.91, 4.68, 20.05], [2.73, 3.64, 21.61], [-4.55, 5.7, 21.63], [0.91, 2.25, 24.65], [0.91, 4.31, 24.67], [2.73, 3.27, 26.23], [-4.54, 5.84, 27.15], [0.91, 3.27, 28.1], [0.91, 0.71, 28.99], [2.72, 4.84, 30.57], [-4.54, 6.91, 30.53], [-6.36, 5.06, 6.76], [0.9, 7.12, 6.76], [2.73, 6.09, 8.33], [-4.55, 3.52, 9.24], [0.91, 6.08, 10.2], [0.91, 8.66, 11.11], [2.73, 7.62, 12.67], [-4.55, 4.54, 12.69], [0.91, 6.23, 15.71], [0.91, 8.29, 15.73], [2.73, 7.25, 17.29], [-4.55, 4.68, 18.18], [0.91, 7.25, 19.16], [-6.36, 4.68, 20.05], [-4.55, 3.64, 21.61], [2.73, 5.7, 21.63], [0.91, 7.39, 24.65], [0.91, 9.46, 24.67], [-4.55, 3.27, 26.23], [2.73, 5.84, 27.14], [0.92, 8.42, 28.1], [0.92, 5.85, 28.98], [-4.54, 4.85, 30.65], [2.73, 6.89, 30.53], [-2.73, 5.06, 6.76], [-2.73, 1.98, 6.76], [-0.91, 0.95, 8.33], [-0.91, 3.52, 9.24], [4.54, 6.08, 10.2], [-2.73, 3.52, 11.11], [-0.91, 2.47, 12.67], [-0.91, 4.54, 12.69], [4.55, 6.23, 15.71], [-2.73, 3.15, 15.73], [-0.91, 2.11, 17.29], [-0.91, 4.68, 18.18], [-2.73, 2.11, 19.16], [-2.73, 4.68, 20.05], [-0.91, 3.64, 21.61], [6.36, 5.7, 21.63], [-2.73, 2.25, 24.65], [-2.73, 4.31, 24.67], [-0.91, 3.27, 26.23], [-0.91, 0.71, 27.14], [-2.72, 3.27, 28.11], [4.56, 5.85, 29.0], [-0.9, 4.83, 30.62], [-0.91, 1.7, 30.6], [2.65, 7.46, 50.84], [-2.43, 6.25, 50.7], [-0.81, 7.69, 50.79], [-1.05, 1.82, 50.66], [0.94, 6.21, 50.5], [0.92, 1.11, 50.44], [-4.4, 5.33, 50.64], [2.55, 4.69, 50.29], [4.27, 6.17, 50.28], [-0.91, 4.9, 50.23], [-4.72, 3.66, 49.11], [1.12, 2.47, 48.82], [-2.82, 7.14, 48.79], [-6.64, 4.88, 48.82], [-0.9, 8.43, 48.69], [-0.94, 3.31, 48.75], [4.85, 4.85, 48.52], [1.02, 7.17, 48.53], [-2.96, 2.46, 48.55], [2.94, 3.65, 48.41], [-0.96, 4.84, 47.09], [1.13, 1.0, 46.99], [-4.39, 4.65, 47.01], [2.57, 5.16, 46.81], [4.54, 6.2, 46.75], [-2.72, 6.18, 46.74], [-0.76, 2.07, 46.69], [-1.06, 7.71, 46.52], [0.7, 6.23, 46.5], [2.76, 2.36, 46.42], [-1.12, 3.61, 45.1], [4.76, 4.76, 44.99], [-6.47, 5.23, 44.98], [-3.04, 2.38, 44.95], [-4.55, 3.98, 44.84], [2.73, 3.91, 44.83], [1.22, 7.52, 44.73], [-2.62, 5.23, 44.69], [0.69, 4.76, 44.68], [-0.7, 8.75, 44.57], [2.68, 2.37, 43.23], [4.75, 6.22, 43.18], [-0.76, 2.56, 43.15], [-1.06, 7.21, 42.98], [0.91, 1.04, 42.91], [0.91, 6.19, 42.91], [2.87, 5.16, 42.84], [-4.7, 4.66, 42.68], [-2.93, 6.14, 42.65], [6.41, 4.86, 42.59], [2.52, 3.61, 41.26], [1.12, 7.61, 41.15], [4.44, 7.14, 41.14], [0.6, 4.85, 41.1], [-0.91, 3.25, 40.99], [-0.91, 8.45, 40.99], [-2.42, 4.84, 40.88], [1.01, 1.99, 40.85], [-2.95, 7.6, 40.83], [-4.34, 3.61, 40.72], [6.31, 4.86, 39.39], [1.11, 6.15, 39.34], [2.88, 4.66, 39.31], [-4.7, 5.15, 39.14], [-2.73, 6.18, 39.07], [4.54, 6.18, 39.07], [-0.76, 7.21, 39.01], [-1.07, 2.56, 38.83], [0.7, 1.08, 38.8], [2.77, 7.51, 38.75], [-1.13, 8.77, 37.39], [-2.51, 4.74, 37.34], [0.8, 5.22, 37.33], [-3.05, 7.52, 37.29], [2.73, 3.98, 37.14], [-4.56, 3.91, 37.12], [1.21, 2.38, 37.07], [4.64, 5.26, 37.0], [-6.58, 4.77, 37.01], [-0.69, 3.6, 36.89], [2.65, 7.51, 35.54], [-2.54, 6.21, 35.5], [-0.78, 7.67, 35.5], [-1.06, 2.09, 35.28], [0.91, 6.17, 35.2], [0.92, 1.03, 35.13], [-4.4, 5.13, 35.18], [2.57, 4.63, 35.01], [4.35, 6.16, 34.85], [-0.88, 4.85, 34.91], [-4.84, 3.55, 33.6], [1.08, 2.57, 33.48], [-2.83, 7.11, 33.53], [0.56, 9.86, 33.61], [-0.91, 8.33, 33.35], [-0.92, 3.32, 33.41], [4.8, 4.73, 33.3], [0.97, 7.09, 33.24], [-2.91, 2.65, 33.22], [3.02, 3.48, 33.2]], "relaxed_positions_A": [[4.55, 5.06, 6.76], [-2.73, 7.12, 6.76], [-0.91, 6.09, 8.33], [-0.91, 8.66, 9.24], [-2.73, 6.08, 10.2], [4.55, 3.52, 11.11], [-0.91, 7.62, 12.67], [6.36, 4.54, 12.69], [-2.73, 6.23, 15.71], [-2.73, 8.29, 15.73], [-0.91, 7.25, 17.29], [6.36, 4.68, 18.18], [-2.73, 7.25, 19.16], [4.55, 4.68, 20.05], [-0.91, 8.78, 21.61], [-0.91, 5.7, 21.63], [-2.73, 7.39, 24.65], [4.55, 4.31, 24.67], [-0.91, 8.42, 26.23], [-0.92, 5.85, 27.13], [4.55, 3.28, 28.1], [-2.74, 5.84, 29.0], [6.37, 4.81, 30.54], [-0.92, 6.9, 30.54], [0.91, 5.06, 6.76], [0.9, 1.98, 6.76], [-4.55, 6.09, 8.33], [2.73, 3.52, 9.24], [0.91, 0.94, 10.2], [0.91, 3.52, 11.11], [2.73, 2.47, 12.67], [2.73, 4.54, 12.69], [0.91, 1.09, 15.71], [0.91, 3.15, 15.73], [2.73, 2.11, 17.29], [2.73, 4.68, 18.18], [0.91, 2.11, 19.16], [0.91, 4.68, 20.05], [2.73, 3.64, 21.61], [-4.55, 5.7, 21.63], [0.91, 2.25, 24.65], [0.91, 4.31, 24.67], [2.73, 3.27, 26.23], [-4.55, 5.84, 27.13], [0.91, 3.28, 28.1], [0.9, 0.71, 29.01], [2.7, 4.86, 30.58], [-4.55, 6.92, 30.52], [-6.36, 5.06, 6.76], [0.9, 7.12, 6.76], [2.73, 6.09, 8.33], [-4.55, 3.52, 9.24], [0.91, 6.08, 10.2], [0.91, 8.66, 11.11], [2.73, 7.62, 12.67], [-4.55, 4.54, 12.69], [0.91, 6.23, 15.71], [0.91, 8.29, 15.73], [2.73, 7.25, 17.29], [-4.55, 4.68, 18.18], [0.91, 7.25, 19.16], [-6.36, 4.68, 20.05], [-4.55, 3.64, 21.61], [2.73, 5.7, 21.63], [0.91, 7.39, 24.65], [0.91, 9.46, 24.67], [-4.55, 3.27, 26.23], [2.73, 5.84, 27.12], [0.91, 8.42, 28.1], [0.92, 5.86, 28.99], [-4.54, 4.86, 30.64], [2.73, 6.92, 30.52], [-2.73, 5.06, 6.76], [-2.73, 1.98, 6.76], [-0.91, 0.95, 8.33], [-0.91, 3.52, 9.24], [4.54, 6.08, 10.2], [-2.73, 3.52, 11.11], [-0.91, 2.47, 12.67], [-0.91, 4.54, 12.69], [4.55, 6.23, 15.71], [-2.73, 3.15, 15.73], [-0.91, 2.11, 17.29], [-0.91, 4.68, 18.18], [-2.73, 2.11, 19.16], [-2.73, 4.68, 20.05], [-0.91, 3.64, 21.61], [6.36, 5.7, 21.63], [-2.73, 2.25, 24.65], [-2.73, 4.31, 24.67], [-0.91, 3.27, 26.23], [-0.91, 0.71, 27.13], [-2.73, 3.28, 28.11], [4.55, 5.85, 29.0], [-0.9, 4.84, 30.61], [-0.91, 1.72, 30.58], [2.66, 7.45, 50.84], [-2.43, 6.23, 50.69], [-0.81, 7.68, 50.78], [-1.04, 1.81, 50.65], [0.94, 6.19, 50.49], [0.92, 1.1, 50.43], [-4.4, 5.32, 50.63], [2.55, 4.67, 50.28], [4.28, 6.16, 50.27], [-0.91, 4.89, 50.22], [-4.71, 3.65, 49.1], [1.12, 2.46, 48.81], [-2.82, 7.12, 48.78], [-6.63, 4.87, 48.82], [-0.89, 8.41, 48.68], [-0.93, 3.29, 48.74], [4.86, 4.84, 48.51], [1.02, 7.15, 48.53], [-2.95, 2.45, 48.54], [2.94, 3.64, 48.4], [-0.95, 4.83, 47.08], [1.13, 0.98, 46.98], [-4.38, 4.64, 47.0], [2.58, 5.15, 46.8], [4.54, 6.18, 46.74], [-2.72, 6.16, 46.73], [-0.76, 2.05, 46.69], [-1.05, 7.7, 46.51], [0.7, 6.22, 46.49], [2.77, 2.34, 46.41], [-1.12, 3.59, 45.09], [4.77, 4.75, 44.98], [-6.46, 5.22, 44.97], [-3.03, 2.36, 44.94], [-4.54, 3.96, 44.83], [2.73, 3.9, 44.82], [1.22, 7.51, 44.72], [-2.62, 5.21, 44.68], [0.7, 4.75, 44.67], [-0.69, 8.74, 44.56], [2.69, 2.35, 43.22], [4.76, 6.21, 43.17], [-0.75, 2.54, 43.14], [-1.06, 7.2, 42.98], [0.91, 1.03, 42.9], [0.91, 6.17, 42.9], [2.88, 5.14, 42.84], [-4.7, 4.65, 42.67], [-2.93, 6.13, 42.64], [6.41, 4.84, 42.58], [2.52, 3.6, 41.25], [1.12, 7.6, 41.14], [4.44, 7.12, 41.13], [0.6, 4.83, 41.09], [-0.91, 3.23, 40.98], [-0.91, 8.44, 40.98], [-2.42, 4.83, 40.87], [1.01, 1.98, 40.84], [-2.94, 7.59, 40.83], [-4.34, 3.6, 40.71], [6.32, 4.84, 39.38], [1.12, 6.13, 39.33], [2.88, 4.65, 39.3], [-4.69, 5.14, 39.13], [-2.72, 6.17, 39.06], [4.55, 6.17, 39.06], [-0.76, 7.2, 39.0], [-1.06, 2.54, 38.82], [0.71, 1.06, 38.8], [2.78, 7.5, 38.74], [-1.12, 8.76, 37.41], [-2.51, 4.73, 37.31], [0.8, 5.2, 37.3], [-3.04, 7.51, 37.26], [2.73, 3.96, 37.16], [-4.56, 3.9, 37.14], [1.22, 2.36, 37.03], [4.65, 5.24, 36.97], [-6.58, 4.76, 36.98], [-0.68, 3.58, 36.9], [2.66, 7.49, 35.52], [-2.53, 6.18, 35.51], [-0.76, 7.66, 35.49], [-1.06, 2.07, 35.26], [0.91, 6.15, 35.22], [0.93, 1.01, 35.14], [-4.39, 5.12, 35.17], [2.58, 4.61, 35.01], [4.35, 6.13, 34.86], [-0.87, 4.84, 34.9], [-4.83, 3.53, 33.64], [1.08, 2.54, 33.42], [-2.83, 7.1, 33.51], [0.59, 9.86, 33.56], [-0.89, 8.33, 33.39], [-0.92, 3.3, 33.44], [4.79, 4.73, 33.25], [0.96, 7.06, 33.21], [-2.91, 2.64, 33.17], [3.02, 3.47, 33.22]], "largest_force_eV_per_A": 0.008}, "notes_on_the_results": {"warnings": ["In the slab of Y₂O₃, the elements' potentials have shifted from the bulk's by amounts that differ by 0.27 eV, and their mean places its edges."]}, "run_times": ["structure search with the learned potential PET-MAD and D3 (196 atoms): 290 s on 16 vCPUs (AMD EPYC).", "r²SCAN+rVV10 potentials and edges of a bulk crystal in our DFT code, 2 runs (8 to 40 atoms): 8 to 9 s each on 16 vCPUs (AMD EPYC).", "HSE06 band edges of a bulk crystal in our DFT code (8 atoms): 9 s on 16 vCPUs (AMD EPYC).", "HSE06 band edges of a bulk crystal in our DFT code (40 atoms): 12 s on 60 vCPUs (AMD EPYC).", "r²SCAN+rVV10 relaxation of a slab in our DFT code, 5 runs (96 to 196 atoms): 58 to 1,078 s each on 16 vCPUs (AMD EPYC, Intel Xeon).", "r²SCAN+rVV10 single point of a slab in our DFT code, 2 runs (196 atoms): 273 to 318 s each on 60 vCPUs (Intel Xeon).", "r²SCAN+rVV10 single point of a slab in our DFT code, 3 runs (96 to 100 atoms): 73 to 132 s each on 16 vCPUs (AMD EPYC, Intel Xeon)."]}